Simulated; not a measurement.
{"reaction": "NiCl2 + CH3CH2I → Ni(C2H5)Cl2I", "what": "Oxidative addition in the gas: the metal inserts into the C–I bond of CH3CH2I.", "about": "One reaction of two uncharged molecules in the gas. The first is a precursor for atomic layer or chemical vapour deposition, a fragment of one or the product of its earlier exchanges, and the other a co-reactant, etchant, by-product or radical that it may meet. Such reactions run where doses overlap, and are only analogues of those on a surface. The reaction was listed by rule, so the same pair may react faster in another way, and its molecules may never have been made. Each is taken as a monomer, though some, such as BH3 and many of Al's, dimerise. Formulas show which atoms are joined, and no multiple bonds.", "method": {"program": "PySCF 2.15.1, in Gaussian basis sets with density fitting. Elements beyond Kr have scalar-relativistic core potentials, and lighter ones no relativity.", "search": "The learned potential OrbMol-v2 searched each molecule's shapes, conformers and spins. It sought the path from random guesses with the bonds half made, and by drawing the free molecules together, and followed each saddle down on both sides. Isomers of one complex are taken to interconvert freely.", "structures": "The lowest few forms of each molecule and the lowest path's saddles were relaxed in ωB97X-D3(BJ), in def2-TZVP with def2-SVP on C and H. So were that path's intermediates, and the reactants' complex and the deepest one where the potential binds them by over 34 kJ/mol, in one whole spin. That functional also gave the harmonic vibrations (by finite differences), the dipoles, the Mayer bond orders and the Hirshfeld charges, whose free atoms are spherical, spin-restricted Hartree–Fock ones.", "energies": "Single points on those structures in def2-TZVPD, with no counterpoise correction. ωB97M-V is the main method, and each molecule has the spin that is lowest in it. Open shells are unrestricted, and so is a singlet saddle, pair's complex or molecule with a partly filled d shell, where ωB97X-D3(BJ) finds that lower. Those states were tested for stability only in that functional, from which the others start. The d⁰ molecules of Cr, Ru and Os were tested too, unless a doubt says otherwise, but are taken as open shells only where all four functionals prefer that by 8 kJ/mol or more, since exact exchange favours it. Other singlet molecules are restricted and untested. r²SCAN has no exact exchange, and usually puts barriers too low. Spin–orbit coupling is left out, but for the levels of free O, OH and halogen atoms, which are from separate first-order PBE0 runs in our DFT code.", "CCSD(T)": "On restricted Hartree–Fock orbitals with a frozen core, in def2-TZVPP, plus MP2's change on going to def2-QZVPP. It isn't extrapolated to a complete basis. Transition metals' outer s and p shells, and the d shells of Ga to Br and In to I, are correlated in these valence bases with no counterpoise correction, which overbinds their saddles and complexes (by up to 26 kJ/mol, or 39%, in a few tests in MP2).", "thermal_terms": "Ideal gases at 1 bar, of rigid rotors with unscaled harmonic vibrations, each in one conformer. The entropy of modes under about 100 cm⁻¹ is damped by Grimme's formula. All the methods share these terms.", "rates": "Transition-state theory from the free reactants over each saddle, with Eckart's tunnelling. That is in series with their meeting, as hard spheres 5 Å across, and with the products' parting, by detailed balance with such a meeting (or for a single product, with its falling apart at kT/h). They're forward rates, in the limit of high pressure, with any complex in a steady state. An error of 10 kJ/mol changes one eightfold at 300 °C. The shared entropies' error can be tenfold too, and isn't in the spread."}, "known_errors": ["Against measurements on small molecules, ωB97M-V missed three of our five marks. Its reaction enthalpies are off by 7 kJ/mol on average (8%) in 27 cases with no transition metal, which passed, and by 20 (24%) in 14 with one, which missed. Its 16 rates of abstraction are off threefold on average, which passed. Its 12 other rates are off twentyfold, and their changes between like cases by 106%, which missed. The worst are its only two of transition metals: Ti(NMe2)4 with NH3 is ten million times too slow, for no known reason, and Fe(CO)4 with H2, which changes spin, 20,000 times too fast. Its 20 activation energies are off by 7 kJ/mol (42%), which missed. In that order CCSD(T), which lacks that Ti case, is off by 6%, 16%, elevenfold, eightfold and 21%. Four more cases have no calculated rate. Nearly all the rates are of silanes and germanes, and none is of Mo, W, Ru, Rh or Ir, nor of an exchange between centres, a silylation, an addition to an oxo or a transfer of O.", "In 47 random cases with a rate, most of them small, a separate search from other random starts gave one over ten times higher in 1 (2%), by 300,000 times, and over ten times lower in 2.", "DFT refines only the potential's lowest saddle for a stage, unless that fails. "], "molecules": {"NiCl2": {"spin": "triplet", "charges_e": ["Ni +0.41"], "dipole_D": 0.01, "symmetry_number": 2}, "CH3CH2I": {"spin": "singlet", "reacting_bonds": ["C–I 2.13 Å, order 1.03"], "charges_e": ["C -0.08"], "dipole_D": 1.91, "symmetry_number": 1}, "Ni(C2H5)Cl2I": {"spin": "triplet", "other_spins_over_it_kJ_mol": {"singlet": {"ωB97M-V": 3.9, "PW6B95-D3(BJ)": 1.2, "PBE0-D3(BJ)": 2.9, "r²SCAN-D4": -34.5}}, "reacting_bonds": ["Ni–C 2.00 Å, order 0.72", "Ni–I 2.61 Å, order 0.57"], "charges_e": ["Ni +0.21"], "dipole_D": 3.12, "symmetry_number": 1}}, "the_parted_bond_in_the_product": "C–I 3.63 Å, order 0.00", "reaction_enthalpy_at_298_K_kJ_mol": {"ωB97M-V": 92.0, "PW6B95-D3(BJ)": 73.6, "PBE0-D3(BJ)": 74.1, "r²SCAN-D4": 34.3, "CCSD(T)": 67.7, "range": "57.7 kJ/mol, 84% of their mean size", "signs": "agree"}, "of_which_zero_point_kJ_mol": -2.2, "reaction_entropy_at_298_K_J_mol_K": -131.1, "ωB97M-V_reaction_free_energy_at_1_bar_kJ_mol": {"100 °C": 141.4, "200 °C": 154.9, "300 °C": 168.2, "400 °C": 181.4}, "paths": [{"whole_spin": "triplet", "tries": 192, "path": "The lowest found. A lower one may exist.", "stages": [{"saddle_between": "the reactants' complex and the product, by descents in DFT", "imaginary_mode_cm-1": "143i", "enthalpy_over_the_free_reactants_at_298_K_kJ_mol": {"ωB97M-V": 116.7, "PW6B95-D3(BJ)": 87.5, "PBE0-D3(BJ)": 84.5, "r²SCAN-D4": 24.8, "range": "91.9 kJ/mol, 117% of their mean size", "signs": "agree"}, "of_which_zero_point_kJ_mol": -0.9, "entropy_at_298_K_J_mol_K": -149.1, "parting": ["C–I 2.81 Å, order 0.36"], "forming": ["Ni–C 2.14 Å, order 0.53", "Ni–I 2.42 Å, order 0.94"], "charge_on_the_first_reactants_atoms_e": -0.28, "spin_on_them": 1.99, "structure_Å": "Ni 0.00 0.00 0.00; Cl -0.36 -1.31 -1.62; Cl -0.03 2.11 -0.20; C -2.47 -0.29 0.79; H -3.33 -0.16 1.48; H -2.60 -1.23 0.24; H -2.49 0.56 0.09; C -1.27 -0.30 1.70; H -1.19 -1.19 2.32; H -1.06 0.63 2.23; I 1.47 -0.90 1.70"}], "lowest_complexes_found": [{"what": "the reactants' complex", "enthalpy_over_the_free_reactants_at_298_K_kJ_mol": {"ωB97M-V": -68.0, "PW6B95-D3(BJ)": -70.1, "PBE0-D3(BJ)": -73.0, "r²SCAN-D4": -71.6, "range": "5.0 kJ/mol, 7% of their mean size", "signs": "agree"}, "entropy_at_298_K_J_mol_K": -133.9, "parting": ["C–I 2.13 Å, order 1.00"], "forming": ["Ni–C 3.68 Å, order 0.00", "Ni–I 2.60 Å, order 0.57"], "charge_on_the_first_reactants_atoms_e": -0.29, "spin_on_them": 1.89}]}], "rates": {"°C": [100, 200, 300, 400], "log10_rate_constant_cm3_per_molecule_and_s": {"ωB97M-V": [-30.6, -27.0, -24.6, -22.9], "PW6B95-D3(BJ)": [-26.5, -23.7, -21.9, -20.6], "PBE0-D3(BJ)": [-26.1, -23.4, -21.7, -20.4], "r²SCAN-D4": [-18.3, -17.2, -16.5, -15.9], "range": [12.3, 9.8, 8.1, 7.0]}, "ωB97M-V_log10_chance_per_collision": [-21.0, -17.4, -15.1, -13.4], "ωB97M-V_limited_at_300_°C_by": "a saddle", "ωB97M-V_tunnelling_factor_at_the_highest_saddle": [1.0, 1.0, 1.0, 1.0]}, "doubts": ["A single product has to lose its energy in collisions, so at a reactor's low pressure the rate can be far lower, or the product may fall apart in another way.", "Only side-on paths were sought, and none by attack on the carbon's back or by radicals.", "Some of these results are doubtful; see the notes after them."], "notes_on_the_results": {"doubts": ["Ni(C2H5)Cl2I mixes spins (⟨S²⟩ is 2.29 in ωB97M-V, for 2), so one determinant describes it poorly, and nothing was projected out.", "Ni(C2H5)Cl2I is lower as a singlet in r²SCAN-D4 (34 kJ/mol), but every method's values are for the triplet.", "In ωB97X-D3(BJ) Ni(C2H5)Cl2I has a triplet form at least 166 kJ/mol lower, in which a new C–I bond has formed and a ligand has left the Ni, so it may not last."]}, "run_times": ["search over shapes, conformers and spins, with the learned potential OrbMol-v2, 3 runs (3 to 11 atoms): 12 to 83 s each on 4 vCPUs (AMD EPYC, Intel Xeon).", "ωB97X-D3(BJ) relaxations and vibrations, and single points in four functionals, in PySCF, 2 runs (3 to 11 atoms): 596 to 2,852 s each on 16 vCPUs (AMD EPYC).", "ωB97X-D3(BJ) relaxations and vibrations, and single points in four functionals, in PySCF (8 atoms): 100 s on 4 vCPUs (AMD EPYC).", "search for a reaction's path, with the learned potential OrbMol-v2, 2 runs (11 atoms): 329 to 529 s each on 16 vCPUs (AMD EPYC).", "ωB97X-D3(BJ) saddle search and vibrations, and single points in four functionals, in PySCF (11 atoms): 5,696 s on 8 vCPUs (Intel Xeon).", "ωB97X-D3(BJ) relaxation of a complex, its vibrations, and single points in four functionals, in PySCF (11 atoms): 3,205 s on 8 vCPUs (AMD EPYC).", "CCSD(T) in a triple-zeta basis, and MP2 in that and a quadruple-zeta one, in PySCF, 2 runs (11 atoms): 13,171 to 13,780 s each on 32 vCPUs (AMD EPYC).", "CCSD(T) in a triple-zeta basis, and MP2 in that and a quadruple-zeta one, in PySCF, 2 runs (3 to 8 atoms): 102 to 410 s each on 8 vCPUs (AMD EPYC)."]}